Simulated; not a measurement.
{"formula": "GdLu(PO4)2", "space_group": "I-4m2", "property": "magnetic ground state among collinear orders", "method": {"name": "r²SCAN", "program": "dft", "known_error": "On compounds whose moments are Gd's in our tests, it told rightly whether a magnet has a net moment or is an antiferromagnet in 74 of 88, and gave a net moment to 14 of the 68 antiferromagnets. Its competing phases and elements may have used any of our builds. Put on one zero, their energies agreed within 0.13 meV per atom in nine of ten, but about one magnetic run in fifty ended in another state."}, "notes": ["The moments are spins alone, and a site's is that within a sphere whose radius is about 0.4 of its atom's shortest bond.", "The gap in r²SCAN is typically 20 to 30% too narrow, by our tests."], "caution": "Some of these results are doubtful; see the notes after them.", "structure": {"cell": {"a": 6.896, "c": 6.025}, "sites": [["Gd", "2a", 0, 0, 0], ["Lu", "2c", 0, 0.5, 0.25], ["P", "2b", 0, 0, 0.5], ["P", "2d", 0, 0.5, 0.75], ["O", "8i", 0.177, 0, 0.6569], ["O", "8i", 0.3273, 0, 0.0882]], "relaxed_in": "r²SCAN", "starting_structure": "a guess, made by putting other elements into another crystal's structure, and relaxing or resizing it with learned potentials"}, "values": {"magnetic_order": "ferromagnetic", "kind_of_order_is_decided_in_this_method": false, "net_moment_μB_per_formula_unit": 7.0, "magnetisation_T": 0.57, "site_moments_μB": {"Gd": 6.87}}, "ground_state": {"method": "r²SCAN", "program": "dft", "energy_above_hull_meV_per_atom": 8}, "notes_on_the_results": {"notes": ["The lowest orders that were compared lie within 1 meV per magnetic atom of each other, so in this method the crystal would order only below about 10 K, if at all, unless other pairs of spins couple more strongly.", "The magnetic order is undecided, since the lowest states are too close to rank with confidence. One of them has opposed spins and no net moment, and the values are for another.", "This is the lowest state found from five collinear starts. With the full k-points, and relaxed only where that promised a gain, the best other state, in which the share of Gd–Gd pairs that are opposed is half at 5.73 Å, none at 6.03 Å and all at 6.90 Å, lies within 0.1 meV per Gd of it."]}}